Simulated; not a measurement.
{"formula": "RaSnTeO6", "space_group": "P312", "property": "band gap", "method": {"name": "HSE06, without phonons or spin–orbit coupling, but for the values that name the coupling", "program": "dft", "known_error": "In our tests on crystals other than halides to which it gave 4 to 6 eV, HSE06 missed 14 measured band gaps by 0.4 eV on average, nearly always too narrow, and 28 edges of absorption by as much, either way."}, "notes": ["HSE06's band edges were sought on its k-mesh, at points where the ground state's bands lie at or near their edges, and where its own levels pointed to a narrower gap. So a place that symmetry doesn't fix is usually taken from those bands, and is only rough.", "The change that spin–orbit coupling makes to the gap is from HSE06 made self-consistent with it.", "Coordinates of k are in the reciprocal axes of the conventional cell.", "The remaining notes are on the crystal's structure and ground state.", "Nearly all the compounds of Ra from which the hull is built are copies of like elements' compounds, so a missing competing phase is likelier than usual."], "values": {"band_gap_eV": 4.35, "gap_type": "indirect", "valence_top_at": "near k = (0.13, 0.13, 0.09)", "conduction_bottom_at": "Γ", "least_direct_gap_eV": 4.44, "least_direct_gap_at": "Γ", "band_gap_with_spin_orbit_eV": 4.27, "least_direct_gap_with_spin_orbit_eV": 4.37}, "structure": {"cell": {"a": 5.367, "c": 5.964}, "sites": [["Ra", "1a", 0, 0, 0], ["Sn", "1d", "1/3", "2/3", 0.5], ["Te", "1f", "2/3", "1/3", 0.5], ["O", "6l", 0.3955, 0.0183, 0.6876]], "relaxed_in": "r²SCAN", "starting_structure": "a guess, made by putting other elements into another crystal's structure, with its cell estimated from like compounds, by learned potentials and a fit to DFT's volumes"}, "ground_state": {"method": "r²SCAN", "program": "dft", "energy_above_hull_meV_per_atom": 0, "band_gap_eV": 3.31, "band_gap_with_spin_orbit_eV": 3.25, "magnetic_order": "none"}, "run_times": {"this_property": ["HSE06 single point with band energies, 2 runs (9 atoms, bands at 1 k-point): 8 s (3×3×3 k-mesh) and 11 s (4×4×4 k-mesh) on 16 vCPUs (AMD EPYC).", "HSE06+SOC single point with band energies (9 atoms, 3×3×3 k-mesh, bands at 1 k-point): 76 s on 32 vCPUs (Intel Xeon).", "Together these used 46 vCPU-minutes."]}}